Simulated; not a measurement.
{"formula": "Ba2PN3", "space_group": "P-1", "property": "lattice thermal conductivity", "of": {"temperature_K": 300}, "method": {"name": "the phonons' Boltzmann equation with three-phonon, four-phonon and isotope scattering, and wave-like tunnelling between branches, on forces from r²SCAN", "program": "The DFT code, phono3py 4.13 and FourPhonon 1.3, with our own scripts for the force constants", "known_error": "In our test of r²SCAN near 300 K on 44 crystals that are bonded in three dimensions, it lay typically 13% above single crystals' measured values and 50% above polycrystals', and one in ten was off by a factor of 2."}, "notes": ["The crystal is taken as perfectly ordered, and any mixing of its elements on one kind of site, as in a solid solution, would usually lower the conductivity, and greatly if their masses differ widely.", "The conductivity is a mean over directions, for the perfect lattice as it is at 0 K, whether or not that survives to this temperature.", "The force constants were fitted to the forces in 142 randomly displaced supercells, with Born charges found by perturbation theory with r²SCAN.", "The strongest bonds set the cubic forces' share, which says little of a loosely held atom.", "The carriers' medians are weighted by the heat that each mode carries, and that of the free path needn't be the product of the other two. These medians follow whichever modes still carry the heat, so more scattering can raise them.", "Branches are counted from the lowest at each wavevector.", "The phonons' mesh has 729 wavevectors, and a listed mode's share of the heat is that of all its equivalent wavevectors together. The modes nearest Γ also stand for the longer waves that the mesh misses, so their shares, and those of the lowest frequencies, depend on the mesh.", "Tunnelling between branches is in the conductivity, and is left out of the shares of the heat and of the medians.", "An element's sites are numbered in the order in which the structure lists them.", "Wavevectors q are in the reciprocal axes of the conventional cell.", "The remaining notes are on the crystal's structure and ground state.", "The gap in r²SCAN is typically 20 to 30% too narrow, by our tests."], "structure": {"cell": {"a": 5.942, "b": 6.208, "c": 6.973, "alpha": 72.72, "beta": 66.41, "gamma": 62.31}, "sites": [["Ba", "2i", 0.0752, 0.1921, 0.1602], ["Ba", "2i", 0.3289, 0.5605, 0.3028], ["P", "2i", 0.3744, 0.0552, 0.6797], ["N", "2i", 0.1817, 0.3365, 0.7266], ["N", "2i", 0.3166, 0.9616, 0.4979], ["N", "2i", 0.3914, 0.8489, 0.887]], "relaxed_in": "r²SCAN", "starting_structure": "a guess, made by putting other elements into another crystal's structure, and relaxing or resizing it with learned potentials"}, "values": {"conductivity_W_per_m_K": 1.8, "conductivity_by_axis_W_per_m_K": {"a": 1.5, "b": 1.9, "c": 1.8}, "principal_conductivities_W_per_m_K": [1.5, 1.8, 2.2], "isotopically_pure_conductivity_W_per_m_K": 1.8, "conductivity_in_100_nm_grains_W_per_m_K": 1.5, "conductivity_by_axis_within_one_100_nm_grain_W_per_m_K": {"a": 1.2, "b": 1.5, "c": 1.5}, "frequency_below_which_heat_is_carried_in_100_nm_grains_cm-1": {"50%": 58, "90%": 373}, "percent_of_heat_by_the_lowest_three_branches_in_100_nm_grains": 55, "lattice_thermal_diffusivity_mm2_per_s": 1.0, "isochoric_heat_capacity_MJ_per_m3_K": 1.8, "heat_carriers": {"median_free_path_nm": 13, "median_speed_km_per_s": 2.4, "median_lifetime_ps": 4.9, "percent_of_heat_capacity_that_carries_half_the_heat": 1.1}, "frequency_below_which_heat_is_carried_cm-1": {"50%": 46, "90%": 280}, "percent_of_heat_by_frequency_cm-1": {"0 to 100": 74, "100 to 200": 13, "200 to 300": 5, "300 to 400": 1, "400 to 500": 1, "500 to 600": 1, "600 to 700": 0, "700 to 800": 2, "over 800": 3}, "percent_of_heat_by_branch": {"1": 23, "2": 19, "3": 20, "4": 2, "5": 3, "6": 2, "7 to 36": 30}, "modes_that_carry_the_most_heat": [{"branch": 3, "at": "q = (0, 0, 1/9)", "equivalent_wavevectors": 2, "frequency_cm-1": 31, "speed_km_per_s": 5.3, "lifetime_ps": 18, "percent_of_heat": 2.6}, {"branch": 3, "at": "q = (0, 1/9, 0)", "equivalent_wavevectors": 2, "frequency_cm-1": 37, "speed_km_per_s": 5.3, "lifetime_ps": 14, "percent_of_heat": 2.3}, {"branch": 1, "at": "q = (1/9, 0, 0)", "equivalent_wavevectors": 2, "frequency_cm-1": 19, "speed_km_per_s": 3.7, "lifetime_ps": 24, "percent_of_heat": 2.1}, {"branch": 3, "at": "q = (1/9, 1/9, 0)", "equivalent_wavevectors": 2, "frequency_cm-1": 35, "speed_km_per_s": 4.4, "lifetime_ps": 17, "percent_of_heat": 2.0}, {"branch": 3, "at": "q = (1/9, 0, 0)", "equivalent_wavevectors": 2, "frequency_cm-1": 31, "speed_km_per_s": 4.1, "lifetime_ps": 15, "percent_of_heat": 1.6}, {"branch": 3, "at": "q = (1/9, 0, 1/9)", "equivalent_wavevectors": 2, "frequency_cm-1": 36, "speed_km_per_s": 4.4, "lifetime_ps": 12, "percent_of_heat": 1.5}, {"branch": 1, "at": "q = (1/9, 1/9, 1/9)", "equivalent_wavevectors": 2, "frequency_cm-1": 19, "speed_km_per_s": 2.8, "lifetime_ps": 30, "percent_of_heat": 1.4}, {"branch": 2, "at": "q = (1/9, 0, 0)", "equivalent_wavevectors": 2, "frequency_cm-1": 21, "speed_km_per_s": 2.9, "lifetime_ps": 27, "percent_of_heat": 1.4}], "heat_capacity_weighted_anharmonic_linewidth_percent_of_frequency": 3.1, "cubic_forces_at_classical_thermal_displacements_percent_of_harmonic": 15, "four_phonon_percent_of_heat_carrying_phonons_scattering": 13, "tunnelling_percent_of_conductivity": 11}, "ground_state": {"method": "r²SCAN", "program": "dft", "energy_above_hull_meV_per_atom": 0, "magnetic_order": "none"}, "notes_on_the_results": {"notes": ["The direction of the lowest principal value lies 10° from a.", "The conductivity would be 14% higher without four-phonon scattering, and unchanged in the relaxation-time approximation.", "Our own correction for the longest sound waves, which phono3py's mesh samples poorly, gives 12% of the conductivity.", "The grains' walls are taken to scatter every phonon. The conductivity in grains includes 0.20 W/(m K) of tunnelling, which was calculated again with the walls' scattering added to the modes' widths. The values by axis within one grain include tunnelling.", "Tunnelling isn't calculated again for the mean values without four-phonon scattering and with one isotope of each element, but is held at 0.20 W/(m K).", "By the fitted force constants, the lowest optical mode at Γ is 73 cm⁻¹, with 77% of its kinetic energy on Ba (56% on Ba2 and 20% on Ba1) and 22% on N (10% on N1); and the lowest mode of the waves that double the cell, at q = (0, 1/2, 0), is 44 cm⁻¹, with 97% of its kinetic energy on Ba (86% on Ba2 and 11% on Ba1). A mode can be low because its atoms are heavy, so these shares needn't show which atom is held most loosely.", "A separate calculation of its harmonic spectrum, by frozen waves, found no imaginary mode at its own wavevectors."]}, "run_times": {"this_property": ["Drawing of randomly displaced supercells: 2 s on 4 vCPUs (AMD EPYC).", "r²SCAN single point, 126 runs: from 12 s (36 atoms, 4 k-points) to 33 s (60 atoms, 4 k-points) on 4 vCPUs (AMD EPYC), summing to 42 min.", "r²SCAN single point, 20 runs: from 9 s (48 atoms, 2×2×2 k-mesh) to 21 s (60 atoms, 2×2×2 k-mesh) on 16 vCPUs (AMD EPYC), summing to 4.5 min.", "r²SCAN DFPT permittivity and Born charges with their ground state (12 atoms, 80 k-points, further k-points of its own for the field's response): 21 s on 16 vCPUs (AMD EPYC).", "phono3py and FourPhonon, phonon Boltzmann transport with three-phonon scattering and randomly sampled four-phonon processes, after a fit of force constants to given forces (12 atoms, 729 three-phonon q-points): 6.5 min on 16 vCPUs (AMD EPYC).", "Together these used 5.9 vCPU-hours."]}}